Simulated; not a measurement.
{"formula": "Zn4B6O12Te", "space_group": "I-43m", "property": "infrared spectrum", "method": {"name": "r²SCAN, from the harmonic vibrations at Γ and the Born charges", "program": "dft", "known_error": "In our tests of r²SCAN on 200 measured infrared and Raman lines of 41 crystals, half of the frequencies were within 1.6% and nine in ten within 7%, soft ones worst, but no intensity was compared with a measurement."}, "notes": ["By symmetry, the optical modes are 3A1 + 5E, seen in Raman spectra alone; 10T2, seen in both Raman and infrared spectra; and 2A2 + 7T1, seen in neither.", "Only a few kinds of bond are examined in naming a mode's motion, so it may also stretch others.", "The lines are at their harmonic, transverse frequencies. Stability away from Γ wasn't calculated. Intensities are areas, averaged over directions and for a mole of the formula as it's written. A relative one has the largest as 100, and is null where symmetry forbids the line. Only the main shares of the kinetic energy are given.", "The values leave out spin–orbit coupling.", "The remaining notes are on the crystal's structure and ground state.", "The gap in r²SCAN is typically 20 to 30% too narrow, by our tests.", "With spin–orbit coupling a gap in r²SCAN is usually too narrow, so it needn't be nearer the real one than the gap without."], "structure": {"cell": {"a": 7.751}, "sites": [["Zn", "8c", 0.1872, 0.1872, 0.1872], ["B", "12d", 0.25, 0.5, 0], ["O", "24g", 0.145, 0.145, 0.4334], ["Te", "2a", 0, 0, 0]], "relaxed_in": "r²SCAN", "starting_structure": "a guess, made by putting other elements into another crystal's structure, and relaxing or resizing it with learned potentials"}, "values": {"infrared_active_lines": 10, "strongest_line_cm-1": 858, "its_intensity_km_per_mol": 13214, "total_intensity_km_per_mol": 21561, "highest_polar_longitudinal_frequency_cm-1": 1118, "lines": [{"frequency_cm-1": 100, "symmetry": "T2", "relative_intensity": 0, "raman_active": true, "kinetic_energy": "Zn 48%, Te 40%"}, {"frequency_cm-1": 146, "symmetry": "T1", "relative_intensity": null, "raman_active": false, "kinetic_energy": "Zn 80%, O 17%"}, {"frequency_cm-1": 181, "symmetry": "T2", "relative_intensity": 7, "raman_active": true, "kinetic_energy": "O 68%, Zn 26%"}, {"frequency_cm-1": 188, "symmetry": "E", "relative_intensity": null, "raman_active": true, "kinetic_energy": "Zn 98%"}, {"frequency_cm-1": 194, "symmetry": "A1", "relative_intensity": null, "raman_active": true, "kinetic_energy": "Zn 96%"}, {"frequency_cm-1": 222, "symmetry": "T2", "relative_intensity": 0, "raman_active": true, "kinetic_energy": "Zn 54%, Te 39%"}, {"frequency_cm-1": 279, "symmetry": "T2", "relative_intensity": 3, "raman_active": true, "kinetic_energy": "O 71%, Zn 22%"}, {"frequency_cm-1": 293, "symmetry": "T1", "relative_intensity": null, "raman_active": false, "kinetic_energy": "O 83%"}, {"frequency_cm-1": 376, "symmetry": "A1", "relative_intensity": null, "raman_active": true, "kinetic_energy": "O 97%"}, {"frequency_cm-1": 402, "symmetry": "E", "relative_intensity": null, "raman_active": true, "kinetic_energy": "O 91%"}, {"frequency_cm-1": 417, "symmetry": "A2", "relative_intensity": null, "raman_active": false, "kinetic_energy": "O 57%, B 43%"}, {"frequency_cm-1": 446, "symmetry": "T2", "relative_intensity": 0, "raman_active": true, "kinetic_energy": "O 86%"}, {"frequency_cm-1": 448, "symmetry": "T1", "relative_intensity": null, "raman_active": false, "kinetic_energy": "O 76%, B 17%"}, {"frequency_cm-1": 610, "symmetry": "T2", "relative_intensity": 6, "raman_active": true, "kinetic_energy": "O 78%, B 20%"}, {"frequency_cm-1": 662, "symmetry": "T1", "relative_intensity": null, "raman_active": false, "kinetic_energy": "O 52%, B 46%"}, {"frequency_cm-1": 676, "symmetry": "A1", "relative_intensity": null, "raman_active": true, "kinetic_energy": "O 99%"}, {"frequency_cm-1": 688, "symmetry": "E", "relative_intensity": null, "raman_active": true, "kinetic_energy": "O 96%"}, {"frequency_cm-1": 695, "symmetry": "T2", "relative_intensity": 20, "raman_active": true, "kinetic_energy": "O 70%, B 29%"}, {"frequency_cm-1": 777, "symmetry": "T1", "relative_intensity": null, "raman_active": false, "kinetic_energy": "O 63%, B 37%"}, {"frequency_cm-1": 806, "symmetry": "E", "relative_intensity": null, "raman_active": true, "kinetic_energy": "O 52%, B 48%"}, {"frequency_cm-1": 835, "symmetry": "A2", "relative_intensity": null, "raman_active": false, "kinetic_energy": "B 57%, O 43%", "motion": "stretches B–O"}, {"frequency_cm-1": 858, "symmetry": "T2", "relative_intensity": 100, "raman_active": true, "kinetic_energy": "O 52%, B 48%", "motion": "stretches B–O"}, {"frequency_cm-1": 879, "symmetry": "T1", "relative_intensity": null, "raman_active": false, "kinetic_energy": "O 55%, B 45%", "motion": "stretches B–O"}, {"frequency_cm-1": 986, "symmetry": "T2", "relative_intensity": 2, "raman_active": true, "kinetic_energy": "B 85%", "motion": "stretches B–O"}, {"frequency_cm-1": 1024, "symmetry": "T2", "relative_intensity": 25, "raman_active": true, "kinetic_energy": "B 83%, O 17%", "motion": "stretches B–O"}, {"frequency_cm-1": 1064, "symmetry": "T1", "relative_intensity": null, "raman_active": false, "kinetic_energy": "O 55%, B 45%", "motion": "stretches B–O"}, {"frequency_cm-1": 1068, "symmetry": "E", "relative_intensity": null, "raman_active": true, "kinetic_energy": "O 60%, B 40%", "motion": "stretches B–O"}]}, "ground_state": {"method": "r²SCAN", "program": "dft", "energy_above_hull_meV_per_atom": 1, "magnetic_order": "none"}, "notes_on_the_results": {"notes": ["The Born charges, as means over directions and each element's atoms, are 2.11 for Zn, 2.66 for B, −1.97 for O and −0.76 for Te. A line's dipole needn't follow from the mean Born charges, since their principal values run from −2.67 to −1.27 for O. A flat surface's strongest phonon polariton, at which the permittivity is −1, lies at 1085 cm⁻¹, and most of its motion is that of lines of higher frequency than the one at 858 cm⁻¹."]}, "run_times": {"this_property": ["r²SCAN DFPT Γ-point phonons, permittivity and Born charges with their ground state (23 atoms, 4×4×4 k-mesh, further k-points of its own for the field's response): 59 s on 16 vCPUs (Intel Xeon)."]}}